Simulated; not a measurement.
{"formula": "SrTcH9", "space_group": "P6_3/mmc", "property": "effective masses", "method": {"name": "r²SCAN without spin–orbit coupling or phonons, as the bare bands' conductivity masses, averaged over each edge's carriers at 300 K", "program": "The DFT code and BoltzTraP2 26.3.1", "known_error": "In our tests against HSE06 with spin–orbit coupling, r²SCAN's mean masses were 8% off for the electrons of 12 semiconductors and 13% off for the holes of nine, which were mostly too light."}, "notes": ["A carrier's mass is the harmonic mean over directions.", "The distance to the next band is the least at one k-point, among the states within 0.1 eV of the edge.", "Spin–orbit coupling splits a degenerate valence top, and can make the holes' density-of-states mass lighter.", "The remaining notes are on the crystal's structure and ground state.", "The gap in r²SCAN is typically 20 to 30% too narrow, by our tests."], "structure": {"cell": {"a": 5.008, "c": 9.181}, "sites": [["Sr", "2a", 0, 0, 0], ["Tc", "2c", "1/3", "2/3", 0.25], ["H", "6h", 0.1447, 0.2894, 0.25], ["H", "12k", 0.4711, 0.9422, 0.1213]], "relaxed_in": "r²SCAN", "starting_structure": "a guess, made by putting other elements into another crystal's structure, and relaxing or resizing it with learned potentials"}, "values": {"electron_mass_mₑ": 1.3, "electron_masses_by_direction_mₑ": {"in the ab plane": 1.9, "along c": 0.78}, "electron_density_of_states_mass_mₑ": 1.3, "effective_density_of_conduction_states_at_300_K_per_cm3": 3.9e+19, "conduction_bottom_at": "Γ", "distance_to_the_next_conduction_band_eV": 1.0, "hole_mass_mₑ": 0.91, "hole_masses_by_direction_mₑ": {"in the ab plane": 1.1, "along c": 0.72}, "hole_density_of_states_mass_mₑ": 1.4, "effective_density_of_valence_states_at_300_K_per_cm3": 4.2e+19, "valence_top_at": "Γ", "distance_to_the_next_valence_band_eV": 0.0}, "ground_state": {"method": "r²SCAN", "program": "dft", "energy_above_hull_meV_per_atom": 0, "magnetic_order": "none"}, "notes_on_the_results": {"notes": ["Two bands meet at the valence top, to within 5 meV."]}, "run_times": {"this_property": ["r²SCAN single point with band energies (22 atoms, 75 k-points, bands at 30 k-points): 8 s on 4 vCPUs (AMD EPYC).", "r²SCAN single point with band energies, 4 runs (22 atoms, 75 k-points): from 7 s (bands at 84 k-points) to 13 s (bands at 50 k-points) on 16 vCPUs, summing to 36 s.", "BoltzTraP2, band interpolation and Boltzmann transport (22 atoms, 3 bands, 144 irreducible k-points): 4 s on 4 vCPUs (AMD EPYC).", "Together these used 10 vCPU-minutes."]}}